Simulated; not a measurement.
{"material": "I-42d CuGaSe₂(103) on Cmcm Sr₃Sn₂O₇(001)", "family": "junctions of semiconductors and insulators", "design": {"substrate": "Sr3Sn2O7", "film": "CuGaSe2", "fit": 1}, "method": "One abrupt interface between two stoichiometric slabs in vacuum, at 0 K, with the film strained to the substrate. Indices are on the axes of each space group's standard setting. Each crystal was relaxed beforehand in r²SCAN+rVV10 in VASP. The learned potential PET-MAD ranked its faces and endings, and with D3 chose the arrangement, and but for magnetic metals and some other magnets set the film's thinning and inner displacements and each slab's far face, which DFT holds as they are. r²SCAN+rVV10 in our DFT code (PAW, 480 eV, dipole correction) relaxed up to 6 Å on each side of the interface, and the same atoms of each slab alone, for up to three pairs of endings. The values are those of the pair with the highest work of separation less the cost of its two cuts, which is the potential's less what the bare slabs gain in DFT. Band edges are those of the unstrained bulk crystals in HSE06, plus any spin–orbit shift from r²SCAN in VASP, lined up by the atoms' potentials in each slab's middle, and followed to the interface along any field there.", "check_against_measurements": {"summary": "The valence offsets were compared with published measurements on 103 pairs, whatever face was measured, and the conduction offsets on 40, many of them derived from measured gaps. They were 0.91 and 0.93 eV off (root mean square). Half of the valence offsets were within 0.38 eV, but 19 missed by over 1 eV, and the worst by 3.9 eV. Sorted afterwards, those with a face that is said to be made neutral by a partly filled plane, or with a warning of a field, did no better than predicting no change, and those with a gap of over 6 eV were about 1.2 eV off. The work and the dipole are unchecked. About a fifth of the library was added after this comparison: most of its magnets, ordered alloys and semimetals, every crystal of over 24 atoms, and those with Pr, Nd or a noble gas.", "properties": {"valence offset": {"bar": "missed, with a mean error in a change of 0.92 eV, against a bar of 0.35 and 1.76 for predicting no change", "least_change_taken_as_resolved": "0.95 eV"}, "conduction offset": {"bar": "missed, with a mean error in a change of 0.70 eV, against a bar of 0.35 and 1.42 for predicting no change", "least_change_taken_as_resolved": "0.95 eV"}}}, "known_limit": "Our DFT code often warns that a k-mesh, which is shifted off Γ, lacks the crystal's symmetry. For 107 bulk crystals with that warning, the HSE06 gaps were within 0.1 eV of VASP's. Its effect on the slabs is untested.", "warnings": ["Nothing tests how far the two crystals would react in time, or whether this interface could be grown. Other faces, endings or oxygen contents can give very different values."], "caution": "Some of these results are doubtful; see the notes after them.", "substrate": {"formula": "Sr3Sn2O7", "space_group": "Cmcm", "lattice_lengths_A": [20.533, 5.791, 5.709], "face": "(001)", "cells_in_the_ending": 1, "outer_planes_before_relaxing": "O₂, Sr₃Sn₂O₃ at 1.4 Å, O₄ at 2.9 Å (the cut goes through a plane of O₄, and leaves it partly filled, with O₂)", "on_the_relaxed_bare_face": "each element's outermost atom lies at a depth of 0.0 Å for O, 0.8 Å for Sr and 1.0 Å for Sn", "hse06_gap_eV": 4.13, "r2scan_rvv10_gap_without_spin_orbit_coupling_eV": 3.16, "spin_orbit_coupling_included": true, "bare_ionisation_energy_eV": 7.42, "bare_electron_affinity_eV": 3.29}, "film": {"formula": "CuGaSe2", "space_group": "I-42d", "lattice_lengths_A": [5.594, 5.594, 11.04], "face": "(103)", "cells_in_the_ending": 1, "outer_planes_before_relaxing": "Se, Ga at 0.4 Å, Se at 0.8 Å, Ga at 1.1 Å", "on_the_relaxed_bare_face": "each element's outermost atom lies at a depth of 0.0 Å for Se, 1.1 Å for Ga and 2.0 Å for Cu", "note": "The lattice lengths are the unstrained crystal's, and the bare levels the strained film's.", "hse06_gap_eV": 1.36, "r2scan_rvv10_gap_without_spin_orbit_coupling_eV": 0.59, "spin_orbit_coupling_included": true, "bare_ionisation_energy_eV": 6.03, "bare_electron_affinity_eV": 4.67}, "fit": "1 cell of CuGaSe₂(103) on 1 of Sr₃Sn₂O₇(001), with [010] along [010], in 59.5 Å² and 148 atoms; the film is strained by +3.5% and +2.2% in the plane and −2.4% along its normal", "values": {"valence_offset_eV": 2.57, "conduction_offset_eV": -0.2, "work_of_separation_J_per_m2": 1.5, "shortest_distance_across_A": 1.83, "interface_dipole_eV": 1.18, "alignment": "straddling (type I), with the lower conduction edge in CuGaSe₂ and the higher valence edge in CuGaSe₂"}, "standard_errors": {}, "definitions": {"valence_offset_eV": "The film's valence edge less the substrate's.", "conduction_offset_eV": "The film's conduction edge less the substrate's.", "work_of_separation_J_per_m2": "The energy to part the interface into two relaxed slabs, with the film still strained.", "shortest_distance_across_A": "The shortest distance between an atom of the substrate and one of the film.", "interface_dipole_eV": "How far joining raises the film's levels against the substrate's, from where a common vacuum level puts them."}, "search": ["the learned potential PET-MAD, with D3's dispersion, relaxed 32 placings of 2 pairs of endings, and has a work of separation of 1.54 J/m² for this one", "Sr₃Sn₂O₇ ends, before relaxing and in one cell of its face, in O₂, Sr₃Sn₂O₃ at 1.4 Å, O₄ at 2.9 Å (the cut goes through a plane of O₄, and leaves it partly filled, with O₂)", "CuGaSe₂ ends, before relaxing and in one cell of its face, in Se, Ga at 0.4 Å, Se at 0.8 Å, Ga at 1.1 Å"], "other_endings": ["in the same DFT with CuGaSe₂ ending in Cu, Se at 0.4 Å, Cu at 0.8 Å, Se at 1.2 Å, which ranks 0.33 J/m² behind: valence offset +2.11 eV, conduction offset −0.65 eV, dipole +0.39 eV and work of separation 1.16 J/m², with a bare ionisation energy of 5.69 eV for CuGaSe₂ and Ga–O nearest across (its joined cell's furthest atom, of Cu, moved 1.99 Å; less sure, for a rearranged joined cell)"], "bonding": "shortest distance across 1.83 Å (Ga–O, the film's atom first); contacts within 1.17 times their covalent radii and 0.7 Å of both atoms' shortest: Ga–O 3.4 per nm² at 1.83–1.86 Å, Se–Sn 1.7 per nm² at 2.72 Å, Se–Sr 5.0 per nm² at 3.02–3.51 Å", "structure": {"cell_A": [[5.791, 0.0, 0.0], [-2.895, 10.266, 0.0], [0.0, 0.0, 57.6]], "symbols": "O O Sr Sr Sr Sn Sn O O O O O O O Sr Sr Sr Sn Sn O O O O O O O Sr Sr Sr Sn Sn O O O O O O O Sr Sr Sr Sn Sn O O O O O O O Sr Sr Sr Sn Sn O O O O O O O Sr Sr Sr Sn Sn O O O O O O O Sr Sr Sr Sn Sn O O O O O Cu Se Cu Se Ga Se Ga Se Cu Se Cu Se Ga Se Ga Se Cu Se Cu Se Ga Se Ga Se Cu Se Cu Se Ga Se Ga Se Cu Se Cu Se Ga Se Ga Se Cu Se Cu Se Ga Se Ga Se Cu Se Cu Se Ga Se Ga Se Cu Se Cu Se Ga Se Ga Se", "substrate_atoms": 84, "positions_from_the_learned_potential_A": [[-0.37, 2.03, 6.98], [2.52, 8.23, 6.98], [4.35, 0.0, 7.93], [4.29, 3.87, 8.09], [1.39, 6.4, 8.09], [1.29, 1.95, 8.02], [-1.6, 8.32, 8.02], [-1.02, 10.26, 7.61], [1.62, 3.96, 8.14], [-1.28, 6.3, 8.14], [3.11, 8.6, 9.69], [0.21, 1.66, 9.69], [3.04, 1.95, 9.26], [0.15, 8.31, 9.26], [-1.4, 10.27, 11.05], [-1.48, 6.48, 10.85], [1.41, 3.78, 10.85], [1.46, 8.29, 10.87], [4.35, 1.97, 10.87], [1.09, 10.27, 11.1], [1.69, 6.25, 10.76], [4.59, 4.01, 10.75], [-0.0, 1.73, 12.33], [2.9, 8.54, 12.33], [-0.0, 8.0, 12.33], [2.9, 2.26, 12.33], [4.36, 0.0, 13.76], [4.41, 3.84, 13.76], [1.51, 6.43, 13.76], [1.45, 2.02, 13.76], [-1.44, 8.25, 13.76], [1.83, 0.0, 13.76], [1.14, 4.05, 13.76], [4.03, 6.22, 13.76], [2.9, 8.54, 15.19], [-0.0, 1.73, 15.19], [2.9, 2.26, 15.19], [-0.0, 8.0, 15.19], [1.43, 0.0, 16.61], [-1.51, 6.43, 16.61], [1.39, 3.84, 16.61], [1.44, 8.25, 16.61], [4.34, 2.02, 16.61], [3.96, 0.0, 16.61], [1.76, 6.22, 16.61], [-1.14, 4.05, 16.61], [-0.0, 1.73, 18.04], [2.9, 8.54, 18.04], [-0.0, 8.0, 18.04], [2.9, 2.26, 18.04], [4.36, 0.0, 19.47], [4.41, 3.84, 19.47], [1.51, 6.43, 19.47], [1.45, 2.02, 19.47], [-1.44, 8.25, 19.47], [1.83, 0.0, 19.47], [1.14, 4.05, 19.47], [4.03, 6.22, 19.47], [2.9, 8.54, 20.9], [-0.0, 1.73, 20.9], [2.9, 2.26, 20.9], [-0.0, 8.0, 20.9], [1.44, 0.03, 22.35], [-1.53, 6.46, 22.28], [1.38, 3.82, 22.29], [1.44, 8.24, 22.31], [4.31, 2.01, 22.31], [1.14, 10.25, 22.28], [1.71, 6.23, 22.34], [4.56, 4.05, 22.37], [-0.18, 1.83, 23.94], [2.74, 8.49, 23.93], [-0.08, 8.15, 23.7], [2.72, 1.94, 23.6], [4.14, 0.02, 24.97], [4.14, 3.92, 24.94], [1.46, 6.39, 25.07], [1.43, 2.09, 25.23], [-1.41, 8.26, 25.21], [-1.35, 10.26, 25.2], [1.55, 4.07, 24.78], [-1.78, 6.31, 25.07], [3.19, 1.99, 26.27], [0.17, 8.06, 26.53], [4.02, 3.61, 49.89], [-0.22, 5.05, 50.62], [-1.43, 6.81, 49.56], [-0.36, 8.88, 49.98], [1.41, 0.31, 48.92], [2.32, 2.56, 48.83], [0.91, 4.62, 48.59], [2.41, 6.56, 48.2], [0.86, 8.48, 47.94], [5.3, 0.15, 47.45], [3.98, 2.17, 47.06], [-0.47, 4.14, 46.63], [3.87, 6.09, 46.32], [-0.46, 8.04, 45.93], [-1.9, 9.98, 45.54], [2.42, 1.7, 45.19], [1.03, 3.66, 44.79], [2.41, 5.63, 44.42], [1.02, 7.6, 44.06], [2.42, 9.56, 43.65], [3.89, 1.27, 43.31], [-0.47, 3.24, 42.93], [3.89, 5.2, 42.54], [-0.48, 7.18, 42.19], [-1.86, 9.15, 41.79], [2.41, 0.85, 41.42], [1.02, 2.82, 41.06], [2.42, 4.78, 40.65], [1.0, 6.76, 40.31], [2.43, 8.73, 39.93], [3.89, 0.42, 39.54], [-0.48, 2.41, 39.19], [3.93, 4.38, 38.79], [-0.49, 6.34, 38.42], [-1.88, 8.31, 38.06], [2.42, 0.0, 37.65], [1.0, 1.99, 37.31], [2.43, 3.95, 36.93], [1.0, 5.91, 36.54], [2.42, 7.9, 36.19], [1.03, 9.86, 35.79], [5.31, 1.57, 35.42], [3.92, 3.53, 35.06], [-0.48, 5.49, 34.65], [-1.9, 7.48, 34.3], [-0.47, 9.44, 33.93], [1.0, 1.13, 33.54], [2.42, 3.12, 33.19], [1.03, 5.09, 32.79], [2.42, 7.03, 32.4], [0.99, 8.96, 32.04], [5.32, 0.66, 31.69], [3.96, 2.66, 31.38], [-0.48, 4.65, 30.91], [3.83, 6.57, 30.43], [-0.51, 8.51, 30.18], [1.01, 0.19, 29.82], [2.45, 2.18, 29.61], [1.2, 4.25, 29.2], [2.39, 6.19, 28.5], [0.87, 8.15, 28.23], [2.41, 9.99, 27.99], [4.04, 1.82, 27.87], [0.08, 3.25, 27.34]], "relaxed_positions_A": [[-0.37, 2.03, 6.98], [2.52, 8.23, 6.98], [4.35, 0.0, 7.93], [4.29, 3.87, 8.09], [1.39, 6.4, 8.09], [1.29, 1.95, 8.02], [-1.6, 8.32, 8.02], [-1.02, 10.26, 7.61], [1.62, 3.96, 8.14], [-1.28, 6.3, 8.14], [3.11, 8.6, 9.69], [0.21, 1.66, 9.69], [3.04, 1.95, 9.26], [0.15, 8.31, 9.26], [-1.4, 10.27, 11.05], [-1.48, 6.48, 10.85], [1.41, 3.78, 10.85], [1.46, 8.29, 10.87], [4.35, 1.97, 10.87], [1.09, 10.27, 11.1], [1.69, 6.25, 10.76], [4.59, 4.01, 10.75], [0.0, 1.73, 12.33], [2.9, 8.54, 12.33], [0.0, 8.0, 12.33], [2.9, 2.26, 12.33], [4.36, 0.0, 13.76], [4.41, 3.84, 13.76], [1.51, 6.43, 13.76], [1.45, 2.02, 13.76], [-1.44, 8.25, 13.76], [1.83, 0.0, 13.76], [1.14, 4.05, 13.76], [4.03, 6.22, 13.76], [2.9, 8.54, 15.19], [0.0, 1.73, 15.19], [2.9, 2.26, 15.19], [0.0, 8.0, 15.19], [1.43, 0.0, 16.61], [-1.51, 6.43, 16.61], [1.39, 3.84, 16.61], [1.44, 8.25, 16.61], [4.34, 2.02, 16.61], [3.96, 0.0, 16.61], [1.76, 6.22, 16.61], [-1.14, 4.05, 16.61], [0.0, 1.73, 18.04], [2.9, 8.54, 18.04], [0.0, 8.0, 18.04], [2.9, 2.26, 18.04], [4.36, 0.0, 19.47], [4.41, 3.84, 19.47], [1.51, 6.43, 19.47], [1.45, 2.02, 19.47], [-1.44, 8.25, 19.47], [1.83, 0.0, 19.47], [1.14, 4.05, 19.47], [4.03, 6.22, 19.47], [2.9, 8.54, 20.9], [0.0, 1.73, 20.9], [2.9, 2.26, 20.9], [0.0, 8.0, 20.9], [1.43, 0.03, 22.39], [-1.54, 6.47, 22.31], [1.38, 3.81, 22.3], [1.44, 8.24, 22.31], [4.31, 2.01, 22.32], [1.14, 10.25, 22.26], [1.71, 6.23, 22.32], [4.56, 4.05, 22.34], [-0.16, 1.84, 23.92], [2.76, 8.49, 23.91], [-0.08, 8.16, 23.7], [2.73, 1.95, 23.6], [4.14, 0.02, 24.97], [4.15, 3.92, 24.94], [1.47, 6.39, 25.1], [1.44, 2.1, 25.25], [-1.4, 8.26, 25.22], [-1.35, 10.26, 25.16], [1.57, 4.08, 24.75], [-1.77, 6.32, 25.04], [3.21, 1.98, 26.26], [0.18, 8.08, 26.52], [4.05, 3.6, 49.89], [-0.18, 5.03, 50.62], [-1.39, 6.79, 49.56], [-0.33, 8.87, 49.98], [1.45, 0.29, 48.91], [2.35, 2.54, 48.83], [0.94, 4.61, 48.59], [2.45, 6.54, 48.2], [0.89, 8.47, 47.94], [5.33, 0.13, 47.45], [4.01, 2.15, 47.06], [-0.43, 4.12, 46.62], [3.9, 6.08, 46.31], [-0.43, 8.02, 45.93], [-1.86, 9.96, 45.54], [2.45, 1.68, 45.19], [1.06, 3.65, 44.79], [2.44, 5.61, 44.42], [1.05, 7.58, 44.05], [2.45, 9.54, 43.65], [3.93, 1.26, 43.3], [-0.44, 3.22, 42.92], [3.93, 5.18, 42.54], [-0.45, 7.17, 42.19], [-1.83, 9.14, 41.79], [2.44, 0.84, 41.42], [1.05, 2.8, 41.05], [2.45, 4.76, 40.65], [1.03, 6.75, 40.3], [2.46, 8.71, 39.92], [3.93, 0.41, 39.54], [-0.45, 2.39, 39.19], [3.96, 4.36, 38.79], [-0.45, 6.33, 38.42], [-1.84, 8.29, 38.05], [2.45, -0.01, 37.65], [1.03, 1.97, 37.3], [2.46, 3.93, 36.92], [1.03, 5.9, 36.53], [2.45, 7.88, 36.19], [1.06, 9.85, 35.79], [5.34, 1.55, 35.42], [3.95, 3.52, 35.05], [-0.45, 5.48, 34.65], [-1.87, 7.46, 34.3], [-0.44, 9.42, 33.92], [1.03, 1.12, 33.53], [2.45, 3.1, 33.19], [1.06, 5.07, 32.79], [2.45, 7.01, 32.38], [1.02, 8.95, 32.04], [5.35, 0.63, 31.67], [4.0, 2.64, 31.39], [-0.45, 4.63, 30.9], [3.84, 6.55, 30.43], [-0.49, 8.5, 30.17], [1.04, 0.19, 29.81], [2.48, 2.16, 29.6], [1.23, 4.23, 29.2], [2.41, 6.18, 28.48], [0.89, 8.14, 28.23], [2.44, 9.96, 27.95], [4.07, 1.8, 27.86], [0.09, 3.24, 27.32]], "largest_force_eV_per_A": 0.043}, "notes_on_the_results": {"warnings": ["Sr₃Sn₂O₇'s bare levels, and so the dipole, are those of its partly filled plane, and may be far from a real surface's. So may the line-up, where the crystals hardly bond."]}, "run_times": ["structure search with the learned potential PET-MAD and D3 (148 atoms): 342 s on 16 vCPUs (AMD EPYC).", "r²SCAN+rVV10 potentials and edges of a bulk crystal in our DFT code, 2 runs (8 to 24 atoms): 7 to 11 s each on 16 vCPUs (AMD EPYC).", "HSE06 band edges of a bulk crystal in our DFT code (24 atoms): 8 s on 60 vCPUs (AMD EPYC).", "HSE06 band edges of a bulk crystal in our DFT code (8 atoms): 14 s on 16 vCPUs (AMD EPYC).", "r²SCAN+rVV10 relaxation of a slab in our DFT code, 5 runs (64 to 148 atoms): 71 to 1,211 s each on 16 vCPUs (AMD EPYC, Intel Xeon).", "r²SCAN+rVV10 single point of a slab in our DFT code, 5 runs (64 to 148 atoms): 62 to 490 s each on 16 vCPUs (Intel Xeon)."]}